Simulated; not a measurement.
{"title": "As (adatom) + Si (top layer) → As (top layer) + Si (adatom), on Si(001)-2×1, strained by −3.0% in its plane", "sort": "incorporation of an adatom", "process": "epitaxy on Si from the vapour, or its doping, pretreatment or contamination", "equation": "As (adatom) + Si (top layer) → As (top layer) + Si (adatom)", "surface": "Si(001)-2×1, strained by −3.0% in its plane: rows of dimers, eight to a cell. It is clean.", "series": [{"series": "incorporation of an adatom, as the strain changes (dopant: As; crystal: Si; face: (001)-2×1; cover: none)", "what_changes": "the strain", "here": "strained by −3.0% in its plane"}, {"series": "incorporation of an adatom, as the dopant changes (crystal: Si; face: (001)-2×1; cover: none; strain: strained by −3.0% in its plane)", "what_changes": "the dopant", "here": "As"}], "method": {"slab": "The slab has 7 atomic layers, and was built, before its strain, at the bulk's r²SCAN+rVV10 lattice constants. Its lowest two layers are held, as is the underside's ending of H. The top's reconstruction and cover were chosen, and weren't tested against others. For this record DFT relaxed all but the 64 held atoms of the slab's 145 (Si₁₁₂AsH₃₂), in a periodic cell of 14.91 by 14.91 Å at 90° (2.22 nm²) that is 25 Å high.", "dft": "Plane-wave PAW DFT in our DFT code, with a cutoff of 510 eV (around which the plane waves fade out), the single k-point (0.25, 0.25), Gaussian smearing of 0.02 eV and a dipole correction. Structures were converged on r²SCAN+rVV10's own forces, to 0.03 eV/Å unless a doubt says otherwise, by our optimiser, in which a learned potential only chooses the next point. Each energy is then a single point with a search for lower electronic states, magnetic ones included. The values in HSE06-D3(BJ), rev-vdW-DF2 and RPBE are such single points on r²SCAN+rVV10's structures, and not those methods' own minima or saddles. RPBE has no dispersion term, so can put a state that dispersion binds, as it does a large adsorbed molecule, far too high.", "search": "Where a state's sites or forms were searched, that was done with the potential PET-MAD (PET-MAD-S 1.6, learned from r²SCAN without spin), with D3(BJ) added. DFT relaxed the lowest few, and its lowest is given, passing over any that were seen to have split or swapped atoms. A lower form may exist.", "warnings": "The optimiser's points go through the program's interface for dynamics, which can warn of a trajectory's energy whenever the search jumps to an unrelated structure. A real change of electronic state at a given structure shows against its single point, and is then listed as a doubt."}, "known_errors": ["This sort of energy hasn't been checked against measurements.", "On our structures, mostly of non-metals, VASP's single points repeated 133 of r²SCAN+rVV10's barriers to 0.008 eV on average (1% of their mean size), and 159 reaction energies to 0.012 eV (1%). A finer k-mesh moved such values by under 0.01 eV on average (under 1%), and by 0.17 eV at most.", "Energies are electronic ones, extrapolated to no smearing, with no zero-point, thermal or entropy terms and no spin–orbit coupling. They hold for this slab and coverage, and the slab's size wasn't varied for this case."], "values": [{"quantity": "incorporation energy", "definition": "The change in energy as an adatom of As and one Si atom of the top layer swap roles, which is negative where that is favoured. Each adatom is in the lowest place that was found near the site, other than those in which it enters the lattice, which can be lower. No path between the two was calculated.", "eV": {"r²SCAN+rVV10": -0.47, "HSE06-D3(BJ)": -0.45, "rev-vdW-DF2": -0.42, "RPBE": -0.39}, "agreement": "The slab's 3 methods with dispersion agree on the sign, and span 0.05 eV, or 11% of r²SCAN+rVV10's value. RPBE, without dispersion, has the same sign as r²SCAN+rVV10."}], "notes": ["HSE06-D3(BJ)'s values are less sure, since the program warned of the state “As as an adatom” and the state “As in the top layer, and the Si atom that it displaced as an adatom nearby” (dispersion reference change)."], "states": {"about": "All of these are r²SCAN+rVV10's, unless a key names another method. An atom's number is its place in the cell, and a bonded neighbour is any atom within about 1.3 times the sum of the covalent radii, which at a saddle can be a mere contact. Bader's charges are left out where their basins were doubtful, and on a slab with covalent bonds between like atoms, where their signs can mislead. Löwdin's are on another scale, and are too positive by the electrons that their orbitals miss, as their mean shows. Atoms' moments are Hirshfeld's. A slab's gap and edges are those of the whole thin slab at its k-points, surface states and underside included, so they aren't the material's own. Those points omit Γ, so they can overstate even the slab's gap, and serve only to compare states. The dipole is the whole cell's, and is positive where its positive end is on top.", "each": [{"state": "As as an adatom", "formula": "Si₁₁₂AsH₃₂", "forms_relaxed_by_dft": 4, "bonded_neighbours_Å": {"As145": "Si10 2.38, Si22 2.39, Si6 2.40", "Si11": "Si27 2.30, Si23 2.30, Si12 2.34"}, "loewdin_charges_e": {"As145": -0.01, "Si11": 0.26, "mean of all atoms": 0.04}, "moments_muB": {"cell": 1.0, "Si9": 0.55}, "gap_eV": {"r²SCAN+rVV10": 0.74, "HSE06-D3(BJ)": 1.1}, "band_edges_from_the_vacuum_eV": {"r²SCAN+rVV10": {"highest_filled": -5.28, "lowest_empty": -4.54}, "HSE06-D3(BJ)": {"highest_filled": -5.44, "lowest_empty": -4.34}}, "dipole_e_Å": -0.23, "positions_Å": "Si6 2.69 3.84 15.05; Si10 2.84 7.34 15.09; Si11 8.43 7.46 14.71; Si12 10.63 7.45 15.51; Si22 3.71 5.61 13.69; Si23 7.52 5.47 13.98; Si27 7.55 9.45 13.97; As145 4.05 5.54 16.05"}, {"state": "As in the top layer, and the Si atom that it displaced as an adatom nearby", "formula": "Si₁₁₂AsH₃₂", "forms_relaxed_by_dft": 8, "bonded_neighbours_Å": {"Si145": "Si12 2.33, Si8 2.36, Si24 2.41", "As11": "Si23 2.37, Si27 2.39, Si12 2.43"}, "loewdin_charges_e": {"Si145": 0.0, "As11": -0.11, "mean of all atoms": 0.04}, "moments_muB": {"cell": 1.0, "Si7": 0.57}, "gap_eV": {"r²SCAN+rVV10": 0.86, "HSE06-D3(BJ)": 1.21}, "band_edges_from_the_vacuum_eV": {"r²SCAN+rVV10": {"highest_filled": -5.36, "lowest_empty": -4.5}, "HSE06-D3(BJ)": {"highest_filled": -5.53, "lowest_empty": -4.32}}, "dipole_e_Å": -0.23, "positions_Å": "Si8 10.47 3.85 15.23; As11 7.88 7.47 15.41; Si12 10.30 7.30 15.21; Si23 7.50 5.67 13.92; Si24 11.15 5.59 13.73; Si27 7.57 9.35 13.97; Si145 11.72 5.66 16.07"}]}, "run_times": ["relaxations with the learned potential PET-MAD and D3(BJ), 2 runs (145 atoms): 281 to 393 s each on 8 vCPUs (AMD EPYC, Intel Xeon).", "r²SCAN+rVV10 relaxation in our DFT code, with the learned potential PET-MAD choosing the steps, 12 runs (145 atoms): 182 to 1,131 s each on 16 vCPUs (AMD EPYC, Intel Xeon).", "r²SCAN+rVV10 single point in our DFT code, with a search for lower electronic states, 12 runs (145 atoms): 122 to 517 s each on 16 vCPUs (AMD EPYC, AMD EPYC 9755, Intel Xeon).", "rev-vdW-DF2 single point in our DFT code, with a search for lower electronic states, 2 runs (145 atoms): 141 to 157 s each on 16 vCPUs (AMD EPYC, Intel Xeon).", "RPBE single point in our DFT code, with a search for lower electronic states, 2 runs (145 atoms): 114 to 231 s each on 16 vCPUs (Intel Xeon, Intel Xeon 6975P-C).", "HSE06-D3(BJ) single point in our DFT code, with a search for lower electronic states, 2 runs (145 atoms): 1,248 to 1,285 s each on 16 vCPUs (Intel Xeon)."]}